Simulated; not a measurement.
{"series": "Wet etching by H₂O₂ with NH₃, as an oxidant, with 3 further water molecules: Si(SiH₃)–H, with H or F on the centre", "what_changes": "the number of F groups on the centre", "about": "These values are gathered from the members' own records, and the series may have further members that aren't given here. A pair of members is compared in the methods that have both. The methods disagree on it if two put it in opposite orders, each by more than any stated margin, and it's otherwise too close to tell if one is within that margin. Signs are counted likewise. A percentage is null where the mean size is within the margin. Agreement between methods doesn't show that they're right.", "quantities": [{"quantity": "the free-energy barrier at 25 °C, in kJ/mol, as the largest rise from the separate reactants, their complex or an intermediate", "methods_and_checks": ["Each cluster is a free molecule, whose name gives the bond that breaks after a dash, or as atoms 1 and 2 of its SMILES, and one step's rate isn't a film's etch rate. The functionals' values are def2-TZVPD single points by PySCF 2.15.1, in SMD water unless another continuum is named, on B3LYP-D4's structures, which a learned potential proposed, and with B3LYP-D4's vibrations. Any CCSD(T) is Psi4 1.11's DLPNO, with MP2's correction to the basis limit and ωB97M-V's solvation. The separate reactants are the cluster alone, and the etchant with its waters, each at 1 mol/L but for water, which is pure. Every method's barrier is along the path whose top is the lowest found by ωB97M-V, though it may start from a minimum beside that path, and every method's highest free energy is on that same path, which needn't be the lowest by the other methods. These calculations missed their check against measurements. ωB97M-V's barriers are 13 kJ/mol (17%) off on average for molecules in water, and order 49 of 53 clearly different pairs rightly, but its differences are about as far off as the measured ones are large. Against films' etch rates it's 27 kJ/mol (30%) off for Si, Ge and their compounds, and 44 (54%) too low for metals' oxides. It orders only 24 of 35 clear pairs of films rightly, and wrongly makes nitride faster than silica in dilute HF, and Ge slower than Si in H₂O₂.", "In our oxidations by peroxides, ωB97M-V is on average 14 kJ/mol (about 12% of the barrier) above CCSD(T) at 100 highest saddles whose O–O is over 1.7 Å, by up to 49, but on average level with it at 292 shorter ones. So a barrier with a long O–O is probably too high, and its choice between two mechanisms with unlike O–O lengths is unreliable.", "The products' complex is the lowest oxidised form that was found, which may lie further steps beyond the last saddle.", "The etchant's parts start together, and the cost of bringing them together from a dilute bath is left out."], "members": [{"member": "SiH₂(SiH₃)–H", "note": "Oxidation in several steps. Its zero leaves out the coming together of NH₃ and H₂O₂ from a dilute bath, whose free energy is +3 kJ/mol by ωB97M-V at 1 mol/L, from three waters round each.", "ωB97M-V": 112.7, "PBE0-D3(BJ)": 96.3, "r²SCAN-D4": 66.8, "LC-ωPBE-D3(BJ)": 131.8, "CCSD(T)": 104.8, "ωB97M-V in C-PCM": 115.4}, {"member": "Si(SiH₃)F₂–H", "note": "Oxidation in several steps. Its zero leaves out the coming together of NH₃ and H₂O₂ from a dilute bath, whose free energy is +3 kJ/mol by ωB97M-V at 1 mol/L, from three waters round each.", "ωB97M-V": 77.5, "PBE0-D3(BJ)": 52.6, "r²SCAN-D4": 46.3, "LC-ωPBE-D3(BJ)": 99.2, "CCSD(T)": 50.8, "ωB97M-V in C-PCM": 74.7}], "agreement": {"margin": 4.0, "all methods": {"on_each_member's_sign": {"agree": 2, "disagree": 0}, "on_each_pair's_order": {"agree": 1, "disagree": 0}}, "PBE0-D3(BJ) against ωB97M-V": {"on_each_member's_sign": {"agree": 2, "disagree": 0}, "on_each_pair's_order": {"agree": 1, "disagree": 0}, "mean_difference": -20.7, "mean_absolute_difference_as_percent_of_the_mean_size": 21.7, "mean_absolute_difference_in_changes_between_members_as_percent_of_their_mean_size": 24.1}, "r²SCAN-D4 against ωB97M-V": {"on_each_member's_sign": {"agree": 2, "disagree": 0}, "on_each_pair's_order": {"agree": 1, "disagree": 0}, "mean_difference": -38.6, "mean_absolute_difference_as_percent_of_the_mean_size": 40.5, "mean_absolute_difference_in_changes_between_members_as_percent_of_their_mean_size": 41.8}, "LC-ωPBE-D3(BJ) against ωB97M-V": {"on_each_member's_sign": {"agree": 2, "disagree": 0}, "on_each_pair's_order": {"agree": 1, "disagree": 0}, "mean_difference": 20.4, "mean_absolute_difference_as_percent_of_the_mean_size": 21.5, "mean_absolute_difference_in_changes_between_members_as_percent_of_their_mean_size": 7.4}, "CCSD(T) against ωB97M-V": {"on_each_member's_sign": {"agree": 2, "disagree": 0}, "on_each_pair's_order": {"agree": 1, "disagree": 0}, "mean_difference": -17.3, "mean_absolute_difference_as_percent_of_the_mean_size": 18.2, "mean_absolute_difference_in_changes_between_members_as_percent_of_their_mean_size": 53.4}, "ωB97M-V in C-PCM against ωB97M-V": {"on_each_member's_sign": {"agree": 2, "disagree": 0}, "on_each_pair's_order": {"agree": 1, "disagree": 0}, "mean_difference": -0.05, "mean_absolute_difference_as_percent_of_the_mean_size": 2.9, "mean_absolute_difference_in_changes_between_members_as_percent_of_their_mean_size": 15.6}}}, {"quantity": "the path's highest free energy above the separate reactants at 25 °C, in kJ/mol", "methods_and_checks": ["Each cluster is a free molecule, whose name gives the bond that breaks after a dash, or as atoms 1 and 2 of its SMILES, and one step's rate isn't a film's etch rate. The functionals' values are def2-TZVPD single points by PySCF 2.15.1, in SMD water unless another continuum is named, on B3LYP-D4's structures, which a learned potential proposed, and with B3LYP-D4's vibrations. Any CCSD(T) is Psi4 1.11's DLPNO, with MP2's correction to the basis limit and ωB97M-V's solvation. The separate reactants are the cluster alone, and the etchant with its waters, each at 1 mol/L but for water, which is pure. Every method's barrier is along the path whose top is the lowest found by ωB97M-V, though it may start from a minimum beside that path, and every method's highest free energy is on that same path, which needn't be the lowest by the other methods. These calculations missed their check against measurements. ωB97M-V's barriers are 13 kJ/mol (17%) off on average for molecules in water, and order 49 of 53 clearly different pairs rightly, but its differences are about as far off as the measured ones are large. Against films' etch rates it's 27 kJ/mol (30%) off for Si, Ge and their compounds, and 44 (54%) too low for metals' oxides. It orders only 24 of 35 clear pairs of films rightly, and wrongly makes nitride faster than silica in dilute HF, and Ge slower than Si in H₂O₂.", "In our oxidations by peroxides, ωB97M-V is on average 14 kJ/mol (about 12% of the barrier) above CCSD(T) at 100 highest saddles whose O–O is over 1.7 Å, by up to 49, but on average level with it at 292 shorter ones. So a barrier with a long O–O is probably too high, and its choice between two mechanisms with unlike O–O lengths is unreliable.", "The products' complex is the lowest oxidised form that was found, which may lie further steps beyond the last saddle.", "The etchant's parts start together, and the cost of bringing them together from a dilute bath is left out."], "members": [{"member": "SiH₂(SiH₃)–H", "ωB97M-V": 112.7, "PBE0-D3(BJ)": 96.3, "r²SCAN-D4": 66.8, "LC-ωPBE-D3(BJ)": 131.8, "CCSD(T)": 104.8, "ωB97M-V in C-PCM": 115.4}, {"member": "Si(SiH₃)F₂–H", "ωB97M-V": 55.9, "PBE0-D3(BJ)": 34.1, "r²SCAN-D4": 24.0, "LC-ωPBE-D3(BJ)": 76.1, "CCSD(T)": 40.7, "ωB97M-V in C-PCM": 62.7}], "agreement": {"margin": 4.0, "all methods": {"on_each_member's_sign": {"agree": 2, "disagree": 0}, "on_each_pair's_order": {"agree": 1, "disagree": 0}}, "PBE0-D3(BJ) against ωB97M-V": {"on_each_member's_sign": {"agree": 2, "disagree": 0}, "on_each_pair's_order": {"agree": 1, "disagree": 0}, "mean_difference": -19.1, "mean_absolute_difference_as_percent_of_the_mean_size": 22.7, "mean_absolute_difference_in_changes_between_members_as_percent_of_their_mean_size": 9.5}, "r²SCAN-D4 against ωB97M-V": {"on_each_member's_sign": {"agree": 2, "disagree": 0}, "on_each_pair's_order": {"agree": 1, "disagree": 0}, "mean_difference": -38.9, "mean_absolute_difference_as_percent_of_the_mean_size": 46.1, "mean_absolute_difference_in_changes_between_members_as_percent_of_their_mean_size": 24.6}, "LC-ωPBE-D3(BJ) against ωB97M-V": {"on_each_member's_sign": {"agree": 2, "disagree": 0}, "on_each_pair's_order": {"agree": 1, "disagree": 0}, "mean_difference": 19.7, "mean_absolute_difference_as_percent_of_the_mean_size": 23.3, "mean_absolute_difference_in_changes_between_members_as_percent_of_their_mean_size": 1.9}, "CCSD(T) against ωB97M-V": {"on_each_member's_sign": {"agree": 2, "disagree": 0}, "on_each_pair's_order": {"agree": 1, "disagree": 0}, "mean_difference": -11.6, "mean_absolute_difference_as_percent_of_the_mean_size": 13.7, "mean_absolute_difference_in_changes_between_members_as_percent_of_their_mean_size": 12.9}, "ωB97M-V in C-PCM against ωB97M-V": {"on_each_member's_sign": {"agree": 2, "disagree": 0}, "on_each_pair's_order": {"agree": 1, "disagree": 0}, "mean_difference": 4.75, "mean_absolute_difference_as_percent_of_the_mean_size": 5.6, "mean_absolute_difference_in_changes_between_members_as_percent_of_their_mean_size": 7.2}}}]}